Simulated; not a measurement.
{"series": "On amorphous AlF₃, one Al atom takes one NH₃ after another", "what_changes": "their number", "about": "These values are gathered from the members' own records, and the series may have further members that aren't given here. A pair of members is compared in the methods that have both. The methods disagree on it if two put it in opposite orders, each by more than any stated margin, and it's otherwise too close to tell if one is within that margin. Signs are counted likewise. A percentage is null where the mean size is within the margin. Agreement between methods doesn't show that they're right.", "quantities": [{"quantity": "the energy to take up the last ligand, in eV", "methods_and_checks": ["A model of a step in thermal atomic layer etching. Materials and reagents are varied systematically, so this pair needn't be a known or workable etch. Each value is the energy of its equation's right side less the left, so a large positive one is a very unfavourable step. What isn't in square brackets is a gas. Each gas is the one written molecule, though some would condense or form dimers, as those of Al and Ga do strongly. Plane-wave PAW DFT, with no zero-point terms. Learned potentials proposed the structures, r²SCAN+rVV10 converged them, and any other method is a single point on those. RPBE has no dispersion term, so can put a state that dispersion binds, as it does a large adsorbed molecule, far too high. This sort of step hasn't been checked against measurements on surfaces. With two or more ligands on the atom, one search alone can miss a far lower form. "], "members": [{"member": "1", "note": "[surface] + NH₃ → [Al with 1 NH₃]. With 1 NH₃, 1 of the surface's own F has gone to a new site, and that state's energy includes this, on which the methods can differ much. By a learned potential, the surface with 1 NH₃ on its Al atom is metastable by about 0.6 eV. Its own record lists a doubt.", "r²SCAN+rVV10": -1.4, "HSE06-D3(BJ)": -1.41, "rev-vdW-DF2": -1.35, "RPBE": -1.12, "ωB97M-V": -1.35}, {"member": "2", "note": "[Al with 1 NH₃] + NH₃ → [Al with 2 NH₃]. With 1 NH₃, 1 of the surface's own F has gone to a new site, and that state's energy includes this, on which the methods can differ much. With 2 NH₃, 1 of the surface's own F has gone to a new site, and that state's energy includes this, on which the methods can differ much. By a learned potential, the surface with 1 NH₃ on its Al atom is metastable by about 0.6 eV. Its own record lists a doubt.", "r²SCAN+rVV10": -1.08, "HSE06-D3(BJ)": -1.01, "rev-vdW-DF2": -0.92, "RPBE": -0.43, "ωB97M-V": -1.0}], "agreement": {"margin": 0.03, "all methods but RPBE": {"on_each_member's_sign": {"agree": 2, "disagree": 0}, "on_each_pair's_order": {"agree": 1, "disagree": 0}}, "all methods": {"on_each_member's_sign": {"agree": 2, "disagree": 0}, "on_each_pair's_order": {"agree": 1, "disagree": 0}}, "HSE06-D3(BJ) against r²SCAN+rVV10": {"on_each_member's_sign": {"agree": 2, "disagree": 0}, "on_each_pair's_order": {"agree": 1, "disagree": 0}, "mean_difference": 0.03, "mean_absolute_difference_as_percent_of_the_mean_size": 3.2, "mean_absolute_difference_in_changes_between_members_as_percent_of_their_mean_size": 25.0}, "rev-vdW-DF2 against r²SCAN+rVV10": {"on_each_member's_sign": {"agree": 2, "disagree": 0}, "on_each_pair's_order": {"agree": 1, "disagree": 0}, "mean_difference": 0.105, "mean_absolute_difference_as_percent_of_the_mean_size": 8.5, "mean_absolute_difference_in_changes_between_members_as_percent_of_their_mean_size": 34.4}, "ωB97M-V against r²SCAN+rVV10": {"on_each_member's_sign": {"agree": 2, "disagree": 0}, "on_each_pair's_order": {"agree": 1, "disagree": 0}, "mean_difference": 0.065, "mean_absolute_difference_as_percent_of_the_mean_size": 5.2, "mean_absolute_difference_in_changes_between_members_as_percent_of_their_mean_size": 9.4}, "RPBE against r²SCAN+rVV10": {"on_each_member's_sign": {"agree": 2, "disagree": 0}, "on_each_pair's_order": {"agree": 1, "disagree": 0}, "mean_difference": 0.465, "mean_absolute_difference_as_percent_of_the_mean_size": 37.5, "mean_absolute_difference_in_changes_between_members_as_percent_of_their_mean_size": 115.6}}}, {"quantity": "the energy for the atom to leave with its ligands, in eV", "methods_and_checks": ["A model of a step in thermal atomic layer etching. Materials and reagents are varied systematically, so this pair needn't be a known or workable etch. Each value is the energy of its equation's right side less the left, so a large positive one is a very unfavourable step. What isn't in square brackets is a gas. Each gas is the one written molecule, though some would condense or form dimers, as those of Al and Ga do strongly. Plane-wave PAW DFT, with no zero-point terms. Learned potentials proposed the structures, r²SCAN+rVV10 converged them, and any other method is a single point on those. RPBE has no dispersion term, so can put a state that dispersion binds, as it does a large adsorbed molecule, far too high. This sort of step hasn't been checked against measurements on surfaces. With two or more ligands on the atom, one search alone can miss a far lower form. "], "members": [{"member": "1", "note": "[Al with 1 NH₃] → [vacancy] + AlF₃(NH₃). With 1 NH₃, 1 of the surface's own F has gone to a new site, and that state's energy includes this, on which the methods can differ much. By a learned potential, the surface with 1 NH₃ on its Al atom is metastable by about 0.6 eV. Its own record lists a doubt.", "r²SCAN+rVV10": 3.91, "HSE06-D3(BJ)": 3.53, "rev-vdW-DF2": 3.33, "RPBE": 2.05, "ωB97M-V": 3.75}, {"member": "2", "note": "[Al with 2 NH₃] → [vacancy] + AlF₃(NH₃)₂. With 2 NH₃, 1 of the surface's own F has gone to a new site, and that state's energy includes this, on which the methods can differ much. Its own record lists a doubt.", "r²SCAN+rVV10": 4.02, "HSE06-D3(BJ)": 3.63, "rev-vdW-DF2": 3.41, "RPBE": 1.86, "ωB97M-V": 3.84}], "agreement": {"margin": 0.03, "all methods but RPBE": {"on_each_member's_sign": {"agree": 2, "disagree": 0}, "on_each_pair's_order": {"agree": 1, "disagree": 0}}, "all methods": {"on_each_member's_sign": {"agree": 2, "disagree": 0}, "on_each_pair's_order": {"agree": 0, "disagree": 1}}, "HSE06-D3(BJ) against r²SCAN+rVV10": {"on_each_member's_sign": {"agree": 2, "disagree": 0}, "on_each_pair's_order": {"agree": 1, "disagree": 0}, "mean_difference": -0.385, "mean_absolute_difference_as_percent_of_the_mean_size": 9.7, "mean_absolute_difference_in_changes_between_members_as_percent_of_their_mean_size": 9.1}, "rev-vdW-DF2 against r²SCAN+rVV10": {"on_each_member's_sign": {"agree": 2, "disagree": 0}, "on_each_pair's_order": {"agree": 1, "disagree": 0}, "mean_difference": -0.595, "mean_absolute_difference_as_percent_of_the_mean_size": 15.0, "mean_absolute_difference_in_changes_between_members_as_percent_of_their_mean_size": 27.3}, "ωB97M-V against r²SCAN+rVV10": {"on_each_member's_sign": {"agree": 2, "disagree": 0}, "on_each_pair's_order": {"agree": 1, "disagree": 0}, "mean_difference": -0.17, "mean_absolute_difference_as_percent_of_the_mean_size": 4.3, "mean_absolute_difference_in_changes_between_members_as_percent_of_their_mean_size": 18.2}, "RPBE against r²SCAN+rVV10": {"on_each_member's_sign": {"agree": 2, "disagree": 0}, "on_each_pair's_order": {"agree": 0, "disagree": 1}, "mean_difference": -2.01, "mean_absolute_difference_as_percent_of_the_mean_size": 50.7, "mean_absolute_difference_in_changes_between_members_as_percent_of_their_mean_size": 272.7}}}, {"quantity": "the energy of the whole removal from this site, in eV", "methods_and_checks": ["A model of a step in thermal atomic layer etching. Materials and reagents are varied systematically, so this pair needn't be a known or workable etch. Each value is the energy of its equation's right side less the left, so a large positive one is a very unfavourable step. What isn't in square brackets is a gas. Each gas is the one written molecule, though some would condense or form dimers, as those of Al and Ga do strongly. Plane-wave PAW DFT, with no zero-point terms. Learned potentials proposed the structures, r²SCAN+rVV10 converged them, and any other method is a single point on those. RPBE has no dispersion term, so can put a state that dispersion binds, as it does a large adsorbed molecule, far too high. This sort of step hasn't been checked against measurements on surfaces. With two or more ligands on the atom, one search alone can miss a far lower form. "], "members": [{"member": "1", "note": "[surface] + NH₃ → [vacancy] + AlF₃(NH₃). Its own record lists a doubt.", "r²SCAN+rVV10": 2.52, "HSE06-D3(BJ)": 2.11, "rev-vdW-DF2": 1.98, "RPBE": 0.94, "ωB97M-V": 2.4}, {"member": "2", "note": "[surface] + 2 NH₃ → [vacancy] + AlF₃(NH₃)₂. Its own record lists a doubt.", "r²SCAN+rVV10": 1.55, "HSE06-D3(BJ)": 1.21, "rev-vdW-DF2": 1.14, "RPBE": 0.32, "ωB97M-V": 1.48}], "agreement": {"margin": 0.03, "all methods but RPBE": {"on_each_member's_sign": {"agree": 2, "disagree": 0}, "on_each_pair's_order": {"agree": 1, "disagree": 0}}, "all methods": {"on_each_member's_sign": {"agree": 2, "disagree": 0}, "on_each_pair's_order": {"agree": 1, "disagree": 0}}, "HSE06-D3(BJ) against r²SCAN+rVV10": {"on_each_member's_sign": {"agree": 2, "disagree": 0}, "on_each_pair's_order": {"agree": 1, "disagree": 0}, "mean_difference": -0.375, "mean_absolute_difference_as_percent_of_the_mean_size": 18.4, "mean_absolute_difference_in_changes_between_members_as_percent_of_their_mean_size": 7.2}, "rev-vdW-DF2 against r²SCAN+rVV10": {"on_each_member's_sign": {"agree": 2, "disagree": 0}, "on_each_pair's_order": {"agree": 1, "disagree": 0}, "mean_difference": -0.475, "mean_absolute_difference_as_percent_of_the_mean_size": 23.3, "mean_absolute_difference_in_changes_between_members_as_percent_of_their_mean_size": 13.4}, "ωB97M-V against r²SCAN+rVV10": {"on_each_member's_sign": {"agree": 2, "disagree": 0}, "on_each_pair's_order": {"agree": 1, "disagree": 0}, "mean_difference": -0.095, "mean_absolute_difference_as_percent_of_the_mean_size": 4.7, "mean_absolute_difference_in_changes_between_members_as_percent_of_their_mean_size": 5.2}, "RPBE against r²SCAN+rVV10": {"on_each_member's_sign": {"agree": 2, "disagree": 0}, "on_each_pair's_order": {"agree": 1, "disagree": 0}, "mean_difference": -1.41, "mean_absolute_difference_as_percent_of_the_mean_size": 69.0, "mean_absolute_difference_in_changes_between_members_as_percent_of_their_mean_size": 36.1}}}]}